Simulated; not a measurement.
{"material": "P-6m2 LiPd(10-10) on F-43m BeTe(110)", "family": "metals on semiconductors and insulators", "design": {"substrate": "BeTe", "film": "LiPd", "fit": 1}, "method": "One abrupt interface between two stoichiometric slabs in vacuum, at 0 K, with the film strained to the substrate. Indices are on the axes of each space group's standard setting. Each crystal was relaxed beforehand in r²SCAN+rVV10 in VASP. The learned potential PET-MAD ranked its faces and endings, and with D3 chose the arrangement, and but for magnetic metals and some other magnets set the film's thinning and inner displacements and each slab's far face, which DFT holds as they are. r²SCAN+rVV10 in our DFT code (PAW, 480 eV, dipole correction) relaxed up to 6 Å on each side of the interface, and the same atoms of each slab alone, for up to three pairs of endings. The values are those of the pair with the highest work of separation less the cost of its two cuts, which is the potential's less what the bare slabs gain in DFT. Band edges are those of the unstrained bulk crystals in HSE06, plus any spin–orbit shift from r²SCAN in VASP, lined up by the atoms' potentials in each slab's middle, and followed to the interface along any field there.", "check_against_measurements": {"summary": "The barriers were compared with published measurements on 249 pairs, whatever face was measured and with a pair's two barriers related by its measured gap, and were 0.45 eV off for electrons and 0.53 for holes (root mean square), with the largest misses on wide gaps. Their differences between two substrates under one metal beat predicting none, though for electrons only narrowly without the gaps of over 5 eV, but those between two metals on one substrate didn't: they were 0.44 eV off against 0.38, though 70% of those measured at 0.2 eV or more had the right sign. The works were compared with those of 62 pairs, mostly from liquid drops on ceramics or glass and then raised by 28% (the median by which the solid metals' calculated surface energies exceed their liquids' measured surface tensions), and were 0.76 J/m² too high on average, most of all on nitrides, SiC and diamond, and their differences were worse than predicting none (1.04 against 0.54 J/m²). The dipole is unchecked. Where two metals' barriers were calculated to differ by 0.65 eV or more, the measured difference was typically a third of that, so a ranking of metals is the calculation's, and may not hold in real contacts. The 25 electron barriers that were calculated at 0.6 eV or less, with 1.5 eV or more for holes, were 0.5 eV too low on average. About a fifth of the library was added after this comparison: most of its magnets, ordered alloys and semimetals, every crystal of over 24 atoms, and those with Pr, Nd or a noble gas. Eleven electron barriers with those metals, seven of them Cr's, were then 0.77 eV off, or 0.43 without Cr on BN, which was 2.2 eV too low. Three more were stopped unfinished.", "properties": {"electron barrier": {"bar": "missed, with an error in a change of substrate of 0.63 eV, against a bar of 0.40 and 1.31 for predicting no change", "least_change_taken_as_resolved": "0.65 eV"}, "hole barrier": {"bar": "missed, with an error in a change of substrate of 0.80 eV, against a bar of 0.40 and 1.71 for predicting no change", "least_change_taken_as_resolved": "0.8 eV"}}, "failed": {"a barrier's change between two metals on one substrate": "an error of 0.44 eV, against a bar of 0.40 and 0.38 for predicting no change", "work of separation": "an error in a change of 1.04 J/m², against a bar of 0.45 and 0.54 for predicting no change"}}, "known_limit": "Against measurements of liquid metals on crystals with a gap, this method's works of separation did worse than predicting no change. They are those of ideal, clean faces, and can be many times the measured ones, above all on diamond, SiC and nitrides. Our DFT code often warns that a k-mesh, which is shifted off Γ, lacks the crystal's symmetry. For 107 bulk crystals with that warning, the HSE06 gaps were within 0.1 eV of VASP's. Its effect on the slabs is untested.", "warnings": ["Nothing tests how far the two crystals would react in time, or whether this interface could be grown. Other faces, endings or oxygen contents can give very different values."], "substrate": {"formula": "BeTe", "space_group": "F-43m", "lattice_lengths_A": [5.645, 5.645, 5.645], "face": "(110)", "cells_in_the_ending": 1, "outer_planes_before_relaxing": "BeTe, BeTe at 2.0 Å", "on_the_relaxed_bare_face": "each element's outermost atom lies at a depth of 0.0 Å for Te and 0.6 Å for Be", "hse06_gap_eV": 2.38, "r2scan_rvv10_gap_without_spin_orbit_coupling_eV": 2.3, "spin_orbit_coupling_included": true, "bare_ionisation_energy_eV": 5.42, "bare_electron_affinity_eV": 3.03}, "film": {"formula": "LiPd", "space_group": "P-6m2", "lattice_lengths_A": [2.76, 2.76, 4.127], "face": "(10-10)", "cells_in_the_ending": 1, "outer_planes_before_relaxing": "Pd, Li at 0.8 Å, Pd at 2.4 Å", "on_the_relaxed_bare_face": "each element's outermost atom lies at a depth of 0.0 Å for Pd and 0.5 Å for Li", "note": "The lattice lengths are the unstrained crystal's, and the bare levels the strained film's.", "bare_work_function_eV": 4.58}, "fit": "2 cells of LiPd(10-10) on 1 of BeTe(110), with [0001] along [1-10], in 22.5 Å² and 40 atoms; the film is strained by +2.2% and −3.3% in the plane and −0.4% along its normal", "values": {"electron_barrier_eV": 1.64, "hole_barrier_eV": 0.75, "work_of_separation_J_per_m2": 1.64, "shortest_distance_across_A": 2.29, "interface_dipole_eV": -0.09}, "standard_errors": {}, "definitions": {"electron_barrier_eV": "The substrate's conduction edge less the Fermi level.", "hole_barrier_eV": "The Fermi level less the substrate's valence edge.", "work_of_separation_J_per_m2": "The energy to part the interface into two relaxed slabs, with the film still strained.", "shortest_distance_across_A": "The shortest distance between an atom of the substrate and one of the film.", "interface_dipole_eV": "How far joining raises the film's levels against the substrate's, from where a common vacuum level puts them."}, "search": ["the learned potential PET-MAD, with D3's dispersion, relaxed 32 placings, and has a work of separation of 1.80 J/m² for this one", "BeTe ends, before relaxing and in one cell of its face, in BeTe, BeTe at 2.0 Å", "LiPd ends, before relaxing and in one cell of its face, in Pd, Li at 0.8 Å, Pd at 2.4 Å"], "other_endings": [], "bonding": "shortest distance across 2.29 Å (Pd–Be, the film's atom first); contacts within 1.17 times their covalent radii and 0.7 Å of both atoms' shortest: Pd–Be 8.9 per nm² at 2.29–2.32 Å, Pd–Te 8.9 per nm² at 2.78–2.79 Å, Li–Te 8.9 per nm² at 2.82–2.90 Å", "structure": {"cell_A": [[3.992, 0.0, 0.0], [0.0, 5.645, 0.0], [0.0, 0.0, 44.8]], "symbols": "Be Te Be Te Be Te Be Te Be Te Be Te Be Te Be Te Be Te Be Te Li Pd Li Pd Li Pd Li Pd Li Pd Li Pd Li Pd Li Pd Li Pd Li Pd", "substrate_atoms": 20, "positions_from_the_learned_potential_A": [[2.0, 2.41, 7.92], [0.01, 1.3, 7.28], [0.0, 0.01, 9.36], [2.0, 4.24, 9.44], [2.0, 2.81, 11.43], [0.0, 1.4, 11.41], [0.0, 0.0, 13.4], [2.0, 4.23, 13.4], [2.0, 2.82, 15.4], [0.0, 1.41, 15.4], [0.0, 0.0, 17.39], [2.0, 4.23, 17.39], [2.0, 2.82, 19.39], [0.0, 1.41, 19.39], [3.99, 5.64, 21.38], [1.99, 4.24, 21.36], [1.99, 2.79, 23.3], [3.99, 1.42, 23.38], [3.98, 0.05, 25.35], [1.99, 4.19, 25.28], [2.0, 2.99, 37.52], [0.01, 1.58, 36.55], [2.0, 1.58, 35.01], [0.01, 2.99, 34.2], [2.0, 2.98, 32.6], [0.01, 1.57, 31.86], [2.0, 1.55, 30.21], [0.01, 2.96, 29.53], [1.99, 0.15, 27.72], [3.98, 1.56, 27.11], [2.0, 0.16, 37.52], [0.01, 4.4, 36.55], [2.0, 4.4, 35.01], [0.01, 0.16, 34.2], [2.0, 0.16, 32.6], [0.01, 4.4, 31.83], [2.0, 4.39, 30.16], [0.01, 0.17, 29.49], [1.99, 2.92, 27.8], [3.98, 4.35, 27.19]], "relaxed_positions_A": [[2.0, 2.41, 7.92], [0.01, 1.3, 7.28], [0.0, 0.01, 9.36], [2.0, 4.24, 9.44], [2.0, 2.81, 11.43], [0.0, 1.4, 11.41], [0.0, 0.0, 13.4], [2.0, 4.23, 13.4], [2.0, 2.82, 15.4], [0.0, 1.41, 15.4], [0.0, 0.0, 17.39], [2.0, 4.23, 17.39], [2.0, 2.82, 19.39], [0.0, 1.41, 19.39], [3.99, 5.64, 21.38], [1.99, 4.24, 21.36], [1.99, 2.79, 23.3], [3.99, 1.42, 23.38], [3.99, 0.07, 25.38], [1.99, 4.2, 25.28], [2.0, 2.98, 37.61], [0.0, 1.57, 36.63], [2.0, 1.57, 35.09], [0.01, 2.98, 34.28], [2.0, 2.97, 32.68], [0.0, 1.55, 31.92], [2.0, 1.54, 30.25], [0.0, 2.96, 29.59], [1.99, 0.14, 27.71], [3.99, 1.55, 27.17], [2.0, 0.16, 37.61], [0.0, 4.39, 36.63], [2.0, 4.39, 35.09], [0.01, 0.16, 34.28], [2.0, 0.15, 32.68], [0.0, 4.4, 31.9], [2.0, 4.4, 30.2], [0.0, 0.17, 29.52], [1.99, 2.92, 27.8], [3.99, 4.34, 27.22]], "largest_force_eV_per_A": 0.01}, "run_times": ["structure search with the learned potential PET-MAD and D3 (40 atoms): 83 s on 16 vCPUs (AMD EPYC).", "r²SCAN+rVV10 potentials and edges of a bulk crystal in our DFT code (2 atoms): 4 s on 16 vCPUs (AMD EPYC).", "HSE06 band edges of a bulk crystal in our DFT code (2 atoms): 6 s on 16 vCPUs (Intel Xeon).", "r²SCAN+rVV10 relaxation of a slab in our DFT code, 3 runs (20 to 40 atoms): 13 to 70 s each on 16 vCPUs (AMD EPYC, Intel Xeon).", "r²SCAN+rVV10 single point of a slab in our DFT code, 3 runs (20 to 40 atoms): 14 to 35 s each on 16 vCPUs (AMD EPYC, Intel Xeon)."]}